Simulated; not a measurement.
{"formula": "CaIrPtGe2", "space_group": "P4/nmm", "property": "orbital make-up of the electronic states", "method": {"name": "r²SCAN, with Löwdin's projections of the states", "program": "our DFT code", "known_error": "In our tests on 61 crystals, our DFT code and VASP agreed within 0.05 eV on a centre and 1 point on a share nine times in ten, but another choice of orbitals often changes a share by 10 to 60% of itself, and typically moves a centre by 0.1 eV, or by 0.3 for an early metal's d and 0.7 for a metal's p."}, "notes": ["Our DFT code projects the states on free atoms' orbitals, made orthogonal by Löwdin's method, and our own script averages over energy, so counts and shares are approximate.", "A shell's centre is the mean energy of the middle 80% of its filled states, over all its element's atoms, and its marks are the means around their 10% and 90% points. Its count includes its share of the bonds, so a formally empty shell has one too.", "Energies are from the Fermi level, and states are counted down to −12 eV, or −17 for Ge 4s and Ge 4p. A shell may have gaps between its marks, so its centre is a mean and needn't be a level. Weight in a distant band can pull a mark far out, and the centre too.", "Densities of states are of both spins, and are converged to about 5%, except beside narrow peaks and in dips. Those at the Fermi level are averaged over about 0.1 eV, so beside a steep edge they take in its tail.", "The rest of the states lies in shells that aren't named, such as most elements' outer s, or in no orbital, as between the atoms. Most metals' empty p shells aren't projected on, so their neighbours' counts and shares take in part of that weight.", "The empty d shell of Ca is projected on for the shares, and not for the counts.", "The d shell of Ca is wide enough to take in part of the neighbours' states, so its weight at the Fermi level can be too high.", "These states are calculated without spin–orbit coupling, which would split Ir 5d and Pt 5d."], "values": {"filled_shells": {"Ir 5d": {"electrons_per_atom": 8.2, "centre_eV": -3.07, "lower_mark_eV": -5.5, "upper_mark_eV": -1.3}, "Pt 5d": {"electrons_per_atom": 9.0, "centre_eV": -4.04, "lower_mark_eV": -6.0, "upper_mark_eV": -2.1}, "Ge 4s": {"electrons_per_atom": 1.5, "centre_eV": -9.33, "lower_mark_eV": -11.4, "upper_mark_eV": -2.8}, "Ge 4p": {"electrons_per_atom": 3.0, "centre_eV": -4.06, "lower_mark_eV": -7.0, "upper_mark_eV": -0.7}}, "states_at_the_fermi_level_per_eV_per_atom": 0.36, "mean_states_per_eV_per_atom_in_ranges_from_the_fermi_level": {"−1.5 to 0 eV": 0.45, "−0.3 to 0 eV": 0.35, "0 to 0.3 eV": 0.32, "0 to 1.5 eV": 0.4}, "shares_at_the_fermi_level_percent": {"Ge 4p": 36, "Ca 3d": 17, "Pt 5d": 16, "Ir 5d": 15, "Ge 4s": 6, "the rest": 9}, "states_at_the_fermi_level_per_eV_per_atom_of_its_element": {"Ca 3d": 0.31, "Ir 5d": 0.27, "Pt 5d": 0.29, "Ge 4s": 0.058, "Ge 4p": 0.32}}, "structure": {"origin_choice": 2, "cell": {"a": 4.203, "c": 10.346}, "sites": [["Ca", "2c", 0.25, 0.25, 0.2473], ["Ir", "2a", 0.75, 0.25, 0], ["Pt", "2c", 0.25, 0.25, 0.6327], ["Ge", "2b", 0.75, 0.25, 0.5], ["Ge", "2c", 0.25, 0.25, 0.8739]], "relaxed_in": "r²SCAN", "starting_structure": "a guess, made by putting other elements into another crystal's structure, and relaxing or resizing it with learned potentials"}, "ground_state": {"method": "r²SCAN", "program": "our DFT code", "energy_above_hull_meV_per_atom": 0, "magnetic_order": "none"}, "notes_on_the_results": {"notes": ["Within 1.5 eV of the Fermi level the density of states, per eV and atom and averaged over about 0.1 eV, is highest (0.78) at the lower end of that range. Within 1.5 eV of the Fermi level it is lowest (0.28) at +0.30 eV."]}, "run_times": {"this_property": ["Our DFT code, r²SCAN single point with density of states, 2 runs (10 atoms, 324 k-points, 1,792-point k-mesh for the density of states): 21 s each on 16 vCPUs (AMD EPYC).", "Of these, the runs added for the analysis of the shells (methods run: r²SCAN) used 5.6 vCPU-minutes.", "Of these, the runs added for the analysis of the Fermi level (methods run: r²SCAN) used 5.6 vCPU-minutes.", "A calculation may also rest on runs that weren't added for it."]}}